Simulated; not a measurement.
{"reaction": "SiH(N(CH3)2)3 + Al(CH3)3 → SiH(CH3)(N(CH3)2)2 + Al(N(CH3)2)(CH3)2", "what": "Exchange of ligands in the gas: N(CH3)2 on Si changes places with CH3 on the Al of Al(CH3)3.", "about": "One reaction of two uncharged molecules in the gas. The first is a precursor for atomic layer or chemical vapour deposition, a fragment of one or the product of its earlier exchanges, and the other a co-reactant, etchant, by-product or radical that it may meet. Such reactions run where doses overlap, and are only analogues of those on a surface. The reaction was listed by rule, so the same pair may react faster in another way, and its molecules may never have been made. Each is taken as a monomer, though some, such as BH3 and many of Al's, dimerise. Formulas show which atoms are joined, and no multiple bonds.", "method": {"program": "PySCF 2.15.1, in Gaussian basis sets with density fitting. Elements beyond Kr have scalar-relativistic core potentials, and lighter ones no relativity.", "search": "The learned potential OrbMol-v2 searched each molecule's shapes, conformers and spins. It sought the path from random guesses with the bonds half made, and by drawing the free molecules together, and followed each saddle down on both sides. Isomers of one complex are taken to interconvert freely.", "structures": "The lowest few forms of each molecule and the lowest path's saddles were relaxed in ωB97X-D3(BJ), in def2-TZVP with def2-SVP on C and H. So were that path's intermediates, and the reactants' complex and the deepest one where the potential binds them by over 34 kJ/mol, in one whole spin. That functional also gave the harmonic vibrations (by finite differences), the dipoles, the Mayer bond orders and the Hirshfeld charges, whose free atoms are spherical, spin-restricted Hartree–Fock ones.", "energies": "Single points on those structures in def2-TZVPD, with no counterpoise correction. ωB97M-V is the main method, and each molecule has the spin that is lowest in it. Open shells are unrestricted, and so is a singlet saddle, pair's complex or molecule with a partly filled d shell, where ωB97X-D3(BJ) finds that lower. Those states were tested for stability only in that functional, from which the others start. The d⁰ molecules of Cr, Ru and Os were tested too, unless a doubt says otherwise, but are taken as open shells only where all four functionals prefer that by 8 kJ/mol or more, since exact exchange favours it. Other singlet molecules are restricted and untested. r²SCAN has no exact exchange, and usually puts barriers too low. Spin–orbit coupling is left out, but for the levels of free O, OH and halogen atoms, which are from separate first-order PBE0 runs in our DFT code.", "thermal_terms": "Ideal gases at 1 bar, of rigid rotors with unscaled harmonic vibrations, each in one conformer. The entropy of modes under about 100 cm⁻¹ is damped by Grimme's formula. All the methods share these terms.", "rates": "Transition-state theory from the free reactants over each saddle, with Eckart's tunnelling. That is in series with their meeting, as hard spheres 5 Å across, and with the products' parting, by detailed balance with such a meeting (or for a single product, with its falling apart at kT/h). They're forward rates, in the limit of high pressure, with any complex in a steady state. An error of 10 kJ/mol changes one eightfold at 300 °C. The shared entropies' error can be tenfold too, and isn't in the spread."}, "known_errors": ["Against measurements on small molecules, ωB97M-V missed three of our five marks. Its reaction enthalpies are off by 7 kJ/mol on average (8%) in 27 cases with no transition metal, which passed, and by 20 (24%) in 14 with one, which missed. Its 16 rates of abstraction are off threefold on average, which passed. Its 12 other rates are off twentyfold, and their changes between like cases by 106%, which missed. The worst are its only two of transition metals: Ti(NMe2)4 with NH3 is ten million times too slow, for no known reason, and Fe(CO)4 with H2, which changes spin, 20,000 times too fast. Its 20 activation energies are off by 7 kJ/mol (42%), which missed. In that order CCSD(T), which lacks that Ti case, is off by 6%, 16%, elevenfold, eightfold and 21%. Four more cases have no calculated rate. Nearly all the rates are of silanes and germanes, and none is of Mo, W, Ru, Rh or Ir, nor of an exchange between centres, a silylation, an addition to an oxo or a transfer of O.", "In 47 random cases with a rate, most of them small, a separate search from other random starts gave one over ten times higher in 1 (2%), by 300,000 times, and over ten times lower in 2.", "DFT refines only the potential's lowest saddle for a stage, unless that fails. "], "molecules": {"SiH(N(CH3)2)3": {"spin": "singlet", "reacting_bonds": ["Si–N 1.72 Å, order 1.14"], "charges_e": ["Si +0.41"], "dipole_D": 1.03, "symmetry_number": 3}, "Al(CH3)3": {"spin": "singlet", "reacting_bonds": ["Al–C 1.96 Å, order 1.05"], "dipole_D": 0.01, "symmetry_number": 6}, "SiH(CH3)(N(CH3)2)2": {"spin": "singlet", "reacting_bonds": ["Si–C 1.87 Å, order 1.13"], "charges_e": ["Si +0.40"], "dipole_D": 0.66, "symmetry_number": 1}, "Al(N(CH3)2)(CH3)2": {"spin": "singlet", "reacting_bonds": ["Al–N 1.78 Å, order 1.14"], "charges_e": ["Al +0.57"], "dipole_D": 0.17, "symmetry_number": 2}}, "reaction_enthalpy_at_298_K_kJ_mol": {"ωB97M-V": -26.1, "PW6B95-D3(BJ)": -29.6, "PBE0-D3(BJ)": -28.2, "r²SCAN-D4": -30.5, "range": "4.4 kJ/mol, 15% of their mean size", "signs": "agree"}, "of_which_zero_point_kJ_mol": 4.4, "reaction_entropy_at_298_K_J_mol_K": 7.6, "ωB97M-V_reaction_free_energy_at_1_bar_kJ_mol": {"100 °C": -29.3, "200 °C": -30.6, "300 °C": -31.9, "400 °C": -33.3}, "paths": [{"whole_spin": "singlet", "tries": 208, "path": "The lowest found. A lower one may exist.", "stages": [{"imaginary_mode_cm-1": "104i", "enthalpy_over_the_free_reactants_at_298_K_kJ_mol": {"ωB97M-V": 29.8, "PW6B95-D3(BJ)": 23.7, "PBE0-D3(BJ)": 25.5, "r²SCAN-D4": 27.0, "range": "6.1 kJ/mol, 23% of their mean size", "signs": "agree"}, "of_which_zero_point_kJ_mol": 14.1, "entropy_at_298_K_J_mol_K": -210.4, "parting": ["Si–N 2.22 Å, order 0.46", "Al–C 2.42 Å, order 0.23"], "forming": ["Si–C 1.95 Å, order 0.97", "Al–N 1.85 Å, order 0.78"], "charge_on_the_first_reactants_atoms_e": -0.09, "structure_Å": "C 0.00 0.00 0.00; H -0.91 0.14 0.62; H 0.36 1.00 -0.29; H 0.77 -0.47 0.65; N -0.26 -0.81 -1.17; C -0.72 -2.13 -0.78; H -1.52 -2.04 -0.01; H -1.16 -2.68 -1.62; H 0.08 -2.75 -0.33; Si -0.16 -0.15 -2.80; H 0.13 1.22 -2.26; N 1.67 0.48 -3.90; C 2.72 0.36 -2.89; H 2.82 -0.68 -2.56; H 2.47 0.97 -2.00; H 3.70 0.70 -3.27; C 1.51 1.88 -4.30; H 0.72 1.97 -5.06; H 2.45 2.29 -4.71; H 1.22 2.49 -3.43; N -1.54 0.31 -3.76; C -2.09 1.64 -3.70; H -2.23 2.07 -4.71; H -3.09 1.66 -3.20; H -1.43 2.31 -3.13; C -2.43 -0.59 -4.47; H -2.05 -1.61 -4.49; H -2.58 -0.27 -5.52; H -3.43 -0.62 -4.00; Al 1.67 -0.75 -5.28; C 0.58 -0.25 -6.82; H 0.31 -1.12 -7.45; H 1.12 0.46 -7.48; H -0.36 0.25 -6.52; C 0.25 -1.86 -3.66; H -0.42 -2.67 -3.36; H 0.11 -1.89 -4.77; H 1.26 -2.21 -3.39; C 3.18 -1.97 -5.43; H 2.88 -2.92 -5.91; H 3.65 -2.22 -4.47; H 3.97 -1.53 -6.07"}], "lowest_complexes_found": [{"what": "the products' complex", "enthalpy_over_the_free_reactants_at_298_K_kJ_mol": {"ωB97M-V": -116.9, "PW6B95-D3(BJ)": -117.9, "PBE0-D3(BJ)": -113.1, "r²SCAN-D4": -114.7, "range": "4.8 kJ/mol, 4% of their mean size", "signs": "agree"}, "entropy_at_298_K_J_mol_K": -211.2, "parting": ["Si–N 3.16 Å, order 0.05", "Al–C 3.59 Å, order 0.02"], "forming": ["Si–C 1.85 Å, order 1.20", "Al–N 1.83 Å, order 0.97"], "other_bonds_between_the_two": ["N–Al 2.07 Å, order 0.44"], "charge_on_the_first_reactants_atoms_e": 0.11}, {"what": "the reactants' complex", "enthalpy_over_the_free_reactants_at_298_K_kJ_mol": {"ωB97M-V": -83.6, "PW6B95-D3(BJ)": -85.1, "PBE0-D3(BJ)": -78.2, "r²SCAN-D4": -79.5, "range": "6.9 kJ/mol, 8% of their mean size", "signs": "agree"}, "entropy_at_298_K_J_mol_K": -213.2, "parting": ["Si–N 1.81 Å, order 0.86", "Al–C 1.98 Å, order 1.02"], "forming": ["Si–C 3.33 Å, order 0.07", "Al–N 2.10 Å, order 0.41"], "charge_on_the_first_reactants_atoms_e": 0.32}]}], "rates": {"°C": [100, 200, 300, 400], "log10_rate_constant_cm3_per_molecule_and_s": {"ωB97M-V": [-21.5, -20.4, -19.7, -19.1], "PW6B95-D3(BJ)": [-20.7, -19.8, -19.1, -18.6], "PBE0-D3(BJ)": [-20.9, -20.0, -19.3, -18.8], "r²SCAN-D4": [-21.1, -20.1, -19.4, -18.9], "range": [0.8, 0.6, 0.6, 0.5]}, "ωB97M-V_log10_chance_per_collision": [-12.0, -11.0, -10.3, -9.7], "ωB97M-V_limited_at_300_°C_by": "a saddle", "ωB97M-V_tunnelling_factor_at_the_highest_saddle": [1.0, 1.0, 1.0, 1.0]}, "doubts": ["Some of these results are doubtful; see the notes after them."], "notes_on_the_results": {"doubts": ["DFT didn't confirm the potential's lowest saddle for a stage of the singlet path, so the one given is from its next, which was up to 39 kJ/mol higher."]}, "run_times": ["search over shapes, conformers and spins, with the learned potential OrbMol-v2 (29 atoms): 83 s on 16 vCPUs (AMD EPYC).", "ωB97X-D3(BJ) relaxations and vibrations, and single points in four functionals, in PySCF (29 atoms): 1,733 s on 16 vCPUs (AMD EPYC).", "search over shapes, conformers and spins, with the learned potential OrbMol-v2, 3 runs (13 to 24 atoms): 26 to 85 s each on 4 vCPUs (AMD EPYC).", "ωB97X-D3(BJ) relaxations and vibrations, and single points in four functionals, in PySCF (13 atoms): 320 s on 4 vCPUs (AMD EPYC).", "ωB97X-D3(BJ) relaxations and vibrations, and single points in four functionals, in PySCF, 2 runs (18 to 24 atoms): 494 to 1,951 s each on 8 vCPUs (AMD EPYC, Intel Xeon).", "search for a reaction's path, with the learned potential OrbMol-v2, 2 runs (42 atoms): 2,557 to 3,398 s each on 16 vCPUs (AMD EPYC).", "ωB97X-D3(BJ) saddle search and vibrations, and single points in four functionals, in PySCF (42 atoms): 33,497 s on 32 vCPUs (AMD EPYC).", "ωB97X-D3(BJ) relaxation of a complex, its vibrations, and single points in four functionals, in PySCF, 2 runs (42 atoms): 3,763 to 4,170 s each on 32 vCPUs (AMD EPYC)."]}